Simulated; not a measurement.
{"material": "P2₁/m NbSe₃(001) on P2₁ HfZrO₄(001) [ferroelectric hafnia (100)]", "family": "metals on semiconductors and insulators", "design": {"substrate": "HfZrO4 P2_1", "film": "NbSe3", "fit": 1}, "method": "One abrupt interface between two stoichiometric slabs in vacuum, at 0 K, with the film strained to the substrate. Indices are on the axes of each space group's standard setting. Each crystal was relaxed beforehand in r²SCAN+rVV10 in VASP. The learned potential PET-MAD ranked its faces and endings, and with D3 chose the arrangement, and but for magnetic metals and some other magnets set the film's thinning and inner displacements and each slab's far face, which DFT holds as they are. r²SCAN+rVV10 in our DFT code (PAW, 480 eV, dipole correction) relaxed up to 6 Å on each side of the interface, and the same atoms of each slab alone, for up to three pairs of endings. The values are those of the pair with the highest work of separation less the cost of its two cuts, which is the potential's less what the bare slabs gain in DFT. Band edges are those of the unstrained bulk crystals in HSE06, plus any spin–orbit shift from r²SCAN in VASP, lined up by the atoms' potentials in each slab's middle, and followed to the interface along any field there.", "check_against_measurements": {"summary": "The barriers were compared with published measurements on 249 pairs, whatever face was measured and with a pair's two barriers related by its measured gap, and were 0.45 eV off for electrons and 0.53 for holes (root mean square), with the largest misses on wide gaps. Their differences between two substrates under one metal beat predicting none, though for electrons only narrowly without the gaps of over 5 eV, but those between two metals on one substrate didn't: they were 0.44 eV off against 0.38, though 70% of those measured at 0.2 eV or more had the right sign. The works were compared with those of 62 pairs, mostly from liquid drops on ceramics or glass and then raised by 28% (the median by which the solid metals' calculated surface energies exceed their liquids' measured surface tensions), and were 0.76 J/m² too high on average, most of all on nitrides, SiC and diamond, and their differences were worse than predicting none (1.04 against 0.54 J/m²). The dipole is unchecked. Where two metals' barriers were calculated to differ by 0.65 eV or more, the measured difference was typically a third of that, so a ranking of metals is the calculation's, and may not hold in real contacts. The 25 electron barriers that were calculated at 0.6 eV or less, with 1.5 eV or more for holes, were 0.5 eV too low on average. About a fifth of the library was added after this comparison: most of its magnets, ordered alloys and semimetals, every crystal of over 24 atoms, and those with Pr, Nd or a noble gas. Eleven electron barriers with those metals, seven of them Cr's, were then 0.77 eV off, or 0.43 without Cr on BN, which was 2.2 eV too low. Three more were stopped unfinished.", "properties": {"electron barrier": {"bar": "missed, with an error in a change of substrate of 0.63 eV, against a bar of 0.40 and 1.31 for predicting no change", "least_change_taken_as_resolved": "0.65 eV"}, "hole barrier": {"bar": "missed, with an error in a change of substrate of 0.80 eV, against a bar of 0.40 and 1.71 for predicting no change", "least_change_taken_as_resolved": "0.8 eV"}}, "failed": {"a barrier's change between two metals on one substrate": "an error of 0.44 eV, against a bar of 0.40 and 0.38 for predicting no change", "work of separation": "an error in a change of 1.04 J/m², against a bar of 0.45 and 0.54 for predicting no change"}}, "known_limit": "Against measurements of liquid metals on crystals with a gap, this method's works of separation did worse than predicting no change. They are those of ideal, clean faces, and can be many times the measured ones, above all on diamond, SiC and nitrides.", "warnings": ["Under this face, HfZrO₄'s ordered cell has planes with unlike shares of Hf and Zr, where a random alloy's are alike. So its bare levels and the values belong to this ordering and ending, and needn't be the alloy's.", "HfZrO₄ is a small ordered cell, which stands for a crystal whose mixed atoms are usually disordered. Its gap and band edges may differ from a random one's by a few tenths of an eV.", "Nothing tests how far the two crystals would react in time, or whether this interface could be grown. Other faces, endings or oxygen contents can give very different values."], "caution": "Some of these results are doubtful; see the notes after them.", "substrate": {"formula": "HfZrO4", "space_group": "P2_1", "lattice_lengths_A": [5.039, 5.06, 5.247], "face": "(001)", "cells_in_the_ending": 1, "outer_planes_before_relaxing": "O, O at 0.5 Å, Hf at 1.0 Å, Hf at 1.4 Å (the cut goes through a plane of O₂, and leaves it partly filled, with O)", "on_the_relaxed_bare_face": "each element's outermost atom lies at a depth of 0.0 Å for O, 0.9 Å for Hf and 3.5 Å for Zr", "hse06_gap_eV": 5.72, "r2scan_rvv10_gap_without_spin_orbit_coupling_eV": 4.6, "spin_orbit_coupling_included": true, "bare_ionisation_energy_eV": 8.74, "bare_electron_affinity_eV": 3.02}, "film": {"formula": "NbSe3", "space_group": "P2_1/m", "lattice_lengths_A": [10.082, 3.496, 15.575], "face": "(001)", "cells_in_the_ending": 1, "outer_planes_before_relaxing": "Se₃, Nb at 0.8 Å, Nb at 2.0 Å, Se₃ at 2.6 Å", "on_the_relaxed_bare_face": "each element's outermost atom lies at a depth of 0.0 Å for Se and 1.8 Å for Nb", "note": "The lattice lengths are the unstrained crystal's, and the bare levels the strained film's.", "bare_work_function_eV": 4.69}, "fit": "3 cells of NbSe₃(001) on 4 of HfZrO₄(001), with [100] along [100], in 102.0 Å² and 264 atoms; the film is strained by +0.0% and −3.5% in the plane and +1.7% along its normal", "values": {"electron_barrier_eV": 2.36, "hole_barrier_eV": 3.35, "work_of_separation_J_per_m2": 0.44, "shortest_distance_across_A": 2.65, "interface_dipole_eV": -0.7}, "standard_errors": {}, "definitions": {"electron_barrier_eV": "The substrate's conduction edge less the Fermi level.", "hole_barrier_eV": "The Fermi level less the substrate's valence edge.", "work_of_separation_J_per_m2": "The energy to part the interface into two relaxed slabs, with the film still strained.", "shortest_distance_across_A": "The shortest distance between an atom of the substrate and one of the film.", "interface_dipole_eV": "How far joining raises the film's levels against the substrate's, from where a common vacuum level puts them."}, "search": ["the learned potential PET-MAD, with D3's dispersion, relaxed 128 placings of 4 pairs of endings, and has a work of separation of 0.50 J/m² for this one", "HfZrO₄ ends, before relaxing and in one cell of its face, in O, O at 0.5 Å, Hf at 1.0 Å, Hf at 1.4 Å (the cut goes through a plane of O₂, and leaves it partly filled, with O)", "NbSe₃ ends, before relaxing and in one cell of its face, in Se₃, Nb at 0.8 Å, Nb at 2.0 Å, Se₃ at 2.6 Å", "HfZrO₄'s indices are on its ordered cell's axes, and its (001) is the (100) face of its parent ferroelectric hafnia"], "other_endings": ["in the same DFT with HfZrO₄ ending in O, O at 0.5 Å, Zr at 1.1 Å, Zr at 1.4 Å (the cut goes through a plane of O₂, and leaves it partly filled, with O), which ranks 0.03 J/m² behind: electron barrier 2.49 eV, hole barrier 3.23 eV, dipole −0.59 eV and work of separation 0.40 J/m², with a bare ionisation energy of 8.51 eV for HfZrO₄ and Se–O nearest across (its joined cell's furthest atom, of Se, moved 1.57 Å; less sure, for a rearranged joined cell and a rearranged bare slab)", "in the same DFT with NbSe₃ ending in Se, Se₂ at 0.5 Å, Nb at 1.0 Å, Nb at 2.3 Å, which ranks 0.18 J/m² behind: electron barrier 2.26 eV, hole barrier 3.46 eV, dipole +0.06 eV and work of separation 0.26 J/m², with a bare work function of 5.34 eV for NbSe₃ and Se–O nearest across (its joined cell's furthest atom, of O, moved 0.61 Å)"], "bonding": "shortest distance across 2.65 Å (Se–O, the film's atom first); contacts within 1.17 times their covalent radii and 0.7 Å of both atoms' shortest: Se–Hf 2.9 per nm² at 2.95–3.33 Å", "structure": {"cell_A": [[10.079, 0.0, 0.0], [0.0, 10.121, 0.0], [0.0, 0.0, 50.4]], "symbols": "O O Zr Zr O O O O Hf Hf O O O O Zr Zr O O O O Hf Hf O O O O Zr Zr O O O O Hf Hf O O O O Zr Zr O O O O Hf Hf O O O O Zr Zr O O O O Hf Hf O O O O Zr Zr O O O O Hf Hf O O O O Zr Zr O O O O Hf Hf O O O O Zr Zr O O O O Hf Hf O O O O Zr Zr O O O O Hf Hf O O O O Zr Zr O O O O Hf Hf O O O O Zr Zr O O O O Hf Hf O O O O Zr Zr O O O O Hf Hf O O O O Zr Zr O O O O Hf Hf O O O O Zr Zr O O O O Hf Hf O O O O Zr Zr O O O O Hf Hf O O O O Zr Zr O O O O Hf Hf O O Se Se Se Nb Nb Se Se Se Se Se Se Nb Nb Se Se Se Se Se Se Nb Nb Se Se Se Se Se Se Nb Nb Se Se Se Se Se Se Nb Nb Se Se Se Se Se Se Nb Nb Se Se Se Se Se Se Nb Nb Se Se Se Se Se Se Nb Nb Se Se Se Se Se Se Nb Nb Se Se Se", "substrate_atoms": 192, "positions_from_the_learned_potential_A": [[10.05, 1.25, 7.06], [2.55, 3.94, 7.23], [3.82, 2.53, 8.02], [1.22, 5.11, 8.17], [2.29, 1.61, 8.87], [4.96, 3.79, 9.14], [4.92, 1.27, 9.66], [2.31, 4.19, 9.99], [1.2, 2.53, 10.59], [3.86, 5.08, 10.91], [2.83, 1.75, 11.49], [0.19, 3.79, 11.9], [0.18, 1.27, 12.21], [2.89, 4.36, 12.7], [3.86, 2.51, 13.23], [1.18, 5.04, 13.56], [2.14, 1.83, 14.09], [4.84, 3.78, 14.64], [4.83, 1.25, 14.8], [2.17, 4.34, 15.33], [1.16, 2.52, 15.85], [3.87, 5.05, 16.19], [2.86, 1.8, 16.71], [0.2, 3.78, 17.24], [0.19, 1.25, 17.4], [2.9, 4.36, 17.95], [3.86, 2.51, 18.48], [1.18, 5.04, 18.81], [2.14, 1.83, 19.34], [4.84, 3.78, 19.88], [4.83, 1.25, 20.05], [2.17, 4.34, 20.58], [1.16, 2.52, 21.1], [3.87, 5.05, 21.43], [2.86, 1.8, 21.96], [0.19, 3.79, 22.45], [0.16, 1.25, 22.75], [2.87, 4.3, 23.19], [3.82, 2.52, 23.75], [1.19, 5.01, 24.04], [2.18, 1.73, 24.64], [4.9, 3.75, 25.04], [4.92, 1.2, 25.49], [2.3, 4.13, 25.83], [1.19, 2.56, 26.48], [3.85, 4.95, 26.71], [2.71, 1.52, 27.25], [10.03, 3.93, 27.57], [10.05, 6.31, 7.06], [2.55, 9.0, 7.23], [3.82, 7.59, 8.02], [1.22, 0.05, 8.17], [2.29, 6.67, 8.87], [4.96, 8.85, 9.14], [4.92, 6.33, 9.66], [2.31, 9.25, 9.99], [1.2, 7.59, 10.59], [3.86, 0.02, 10.91], [2.83, 6.81, 11.49], [0.19, 8.85, 11.9], [0.18, 6.33, 12.21], [2.89, 9.42, 12.7], [3.86, 7.57, 13.23], [1.18, 10.1, 13.56], [2.14, 6.89, 14.09], [4.84, 8.84, 14.64], [4.83, 6.31, 14.8], [2.17, 9.4, 15.33], [1.16, 7.58, 15.85], [3.87, 10.11, 16.19], [2.86, 6.87, 16.71], [0.2, 8.84, 17.24], [0.19, 6.31, 17.4], [2.9, 9.42, 17.95], [3.86, 7.57, 18.48], [1.18, 10.1, 18.81], [2.14, 6.89, 19.34], [4.84, 8.84, 19.88], [4.83, 6.31, 20.05], [2.17, 9.4, 20.58], [1.16, 7.58, 21.1], [3.87, 10.11, 21.43], [2.86, 6.87, 21.96], [0.2, 8.85, 22.45], [0.18, 6.31, 22.73], [2.87, 9.38, 23.21], [3.84, 7.59, 23.74], [1.18, 10.11, 24.06], [2.24, 6.76, 24.64], [4.94, 8.8, 25.04], [4.92, 6.26, 25.59], [2.31, 9.2, 25.88], [1.27, 7.56, 26.4], [3.86, 10.09, 26.68], [2.57, 6.42, 27.37], [9.95, 8.51, 27.58], [5.01, 1.25, 7.06], [7.59, 3.94, 7.23], [8.86, 2.53, 8.02], [6.26, 5.11, 8.17], [7.33, 1.61, 8.87], [10.0, 3.79, 9.14], [9.96, 1.27, 9.66], [7.35, 4.19, 9.99], [6.24, 2.53, 10.59], [8.9, 5.08, 10.91], [7.87, 1.75, 11.49], [5.23, 3.79, 11.9], [5.22, 1.27, 12.21], [7.93, 4.36, 12.7], [8.9, 2.51, 13.23], [6.21, 5.04, 13.56], [7.18, 1.83, 14.09], [9.88, 3.78, 14.64], [9.87, 1.25, 14.8], [7.21, 4.34, 15.33], [6.2, 2.52, 15.85], [8.91, 5.05, 16.19], [7.9, 1.8, 16.71], [5.24, 3.78, 17.24], [5.23, 1.25, 17.4], [7.93, 4.36, 17.95], [8.9, 2.51, 18.48], [6.22, 5.04, 18.81], [7.18, 1.83, 19.34], [9.88, 3.78, 19.88], [9.87, 1.25, 20.05], [7.21, 4.34, 20.58], [6.2, 2.52, 21.1], [8.91, 5.05, 21.43], [7.9, 1.8, 21.96], [5.23, 3.78, 22.46], [5.21, 1.25, 22.73], [7.9, 4.3, 23.18], [8.87, 2.53, 23.75], [6.22, 5.02, 24.06], [7.28, 1.68, 24.65], [9.99, 3.73, 25.02], [9.95, 1.2, 25.59], [7.35, 4.08, 25.77], [6.27, 2.51, 26.43], [8.79, 5.12, 26.59], [7.52, 1.3, 27.39], [5.11, 3.68, 27.63], [5.01, 6.31, 7.06], [7.59, 9.0, 7.23], [8.86, 7.59, 8.02], [6.26, 0.05, 8.17], [7.33, 6.67, 8.87], [10.0, 8.85, 9.14], [9.96, 6.33, 9.66], [7.35, 9.25, 9.99], [6.24, 7.59, 10.59], [8.9, 0.02, 10.91], [7.87, 6.81, 11.49], [5.23, 8.85, 11.9], [5.22, 6.33, 12.21], [7.93, 9.42, 12.7], [8.9, 7.57, 13.23], [6.21, 10.1, 13.56], [7.18, 6.89, 14.09], [9.88, 8.84, 14.64], [9.87, 6.31, 14.8], [7.21, 9.4, 15.33], [6.2, 7.58, 15.85], [8.91, 10.11, 16.19], [7.9, 6.87, 16.71], [5.24, 8.84, 17.24], [5.23, 6.31, 17.4], [7.93, 9.42, 17.95], [8.9, 7.57, 18.48], [6.22, 10.1, 18.81], [7.18, 6.89, 19.34], [9.88, 8.84, 19.88], [9.87, 6.31, 20.05], [7.21, 9.4, 20.58], [6.2, 7.58, 21.1], [8.91, 10.11, 21.43], [7.9, 6.87, 21.96], [5.23, 8.84, 22.45], [5.22, 6.32, 22.75], [7.9, 9.35, 23.18], [8.89, 7.59, 23.75], [6.23, 10.09, 24.04], [7.32, 6.69, 24.7], [9.99, 8.83, 25.03], [9.96, 6.29, 25.46], [7.39, 9.17, 25.81], [6.25, 7.63, 26.45], [8.89, 10.05, 26.74], [7.54, 6.45, 27.44], [5.09, 8.82, 27.64], [6.44, 9.51, 43.34], [9.59, 9.52, 42.66], [2.4, 1.08, 42.51], [7.68, 1.08, 41.89], [1.48, 9.52, 40.72], [6.76, 9.51, 40.13], [3.48, 1.08, 40.36], [9.73, 1.08, 39.91], [1.57, 9.53, 37.96], [7.82, 9.5, 37.61], [4.47, 1.1, 37.64], [9.8, 1.08, 37.18], [3.59, 9.52, 35.86], [8.87, 9.51, 35.4], [1.67, 1.1, 35.23], [5.29, 1.11, 34.77], [3.31, 9.55, 32.89], [0.31, 1.1, 32.52], [7.09, 9.55, 32.48], [5.12, 1.1, 32.04], [1.38, 9.68, 30.85], [0.21, 1.12, 29.09], [6.25, 9.53, 30.3], [3.33, 1.08, 30.07], [6.44, 6.13, 43.34], [9.59, 6.14, 42.66], [2.4, 7.83, 42.51], [7.68, 7.83, 41.89], [1.48, 6.14, 40.72], [6.76, 6.14, 40.13], [3.48, 7.83, 40.36], [9.73, 7.83, 39.91], [1.57, 6.15, 37.96], [7.82, 6.13, 37.61], [4.47, 7.85, 37.64], [9.8, 7.83, 37.18], [3.59, 6.15, 35.86], [8.87, 6.13, 35.4], [1.67, 7.84, 35.23], [5.29, 7.86, 34.77], [3.27, 6.17, 32.84], [0.19, 7.86, 32.36], [7.03, 6.17, 32.41], [5.08, 7.89, 32.03], [1.46, 6.21, 30.83], [9.76, 7.94, 29.95], [6.07, 6.17, 30.29], [3.19, 7.91, 30.05], [6.44, 2.76, 43.34], [9.59, 2.77, 42.66], [2.4, 4.46, 42.51], [7.68, 4.45, 41.89], [1.48, 2.77, 40.72], [6.76, 2.77, 40.13], [3.48, 4.46, 40.36], [9.73, 4.46, 39.91], [1.57, 2.78, 37.96], [7.82, 2.75, 37.61], [4.47, 4.47, 37.64], [9.8, 4.45, 37.18], [3.59, 2.77, 35.86], [8.87, 2.76, 35.4], [1.67, 4.47, 35.23], [5.29, 4.49, 34.77], [3.3, 2.78, 32.86], [0.23, 4.48, 32.35], [7.08, 2.8, 32.45], [5.06, 4.45, 32.01], [1.37, 2.62, 30.85], [9.8, 4.42, 29.97], [6.2, 2.82, 30.29], [3.16, 4.44, 30.01]], "relaxed_positions_A": [[10.05, 1.25, 7.06], [2.55, 3.94, 7.23], [3.82, 2.53, 8.02], [1.22, 5.11, 8.17], [2.29, 1.61, 8.87], [4.96, 3.79, 9.14], [4.92, 1.27, 9.66], [2.31, 4.19, 9.99], [1.2, 2.53, 10.59], [3.86, 5.08, 10.91], [2.83, 1.75, 11.49], [0.19, 3.79, 11.9], [0.18, 1.27, 12.21], [2.89, 4.36, 12.7], [3.86, 2.51, 13.23], [1.18, 5.04, 13.56], [2.14, 1.83, 14.09], [4.84, 3.78, 14.64], [4.83, 1.25, 14.8], [2.17, 4.34, 15.33], [1.16, 2.52, 15.85], [3.87, 5.05, 16.19], [2.86, 1.8, 16.71], [0.2, 3.78, 17.24], [0.19, 1.25, 17.4], [2.9, 4.36, 17.95], [3.86, 2.51, 18.48], [1.18, 5.04, 18.81], [2.14, 1.83, 19.34], [4.84, 3.78, 19.88], [4.83, 1.25, 20.05], [2.17, 4.34, 20.58], [1.16, 2.52, 21.1], [3.87, 5.05, 21.43], [2.86, 1.8, 21.96], [0.2, 3.79, 22.44], [0.16, 1.26, 22.73], [2.88, 4.32, 23.18], [3.84, 2.52, 23.76], [1.21, 5.03, 24.05], [2.18, 1.76, 24.62], [4.9, 3.77, 25.03], [4.93, 1.21, 25.47], [2.3, 4.15, 25.83], [1.2, 2.57, 26.5], [3.84, 4.96, 26.73], [2.79, 1.59, 27.2], [10.04, 3.93, 27.56], [10.05, 6.31, 7.06], [2.55, 9.0, 7.23], [3.82, 7.59, 8.02], [1.22, 0.05, 8.17], [2.29, 6.67, 8.87], [4.96, 8.85, 9.14], [4.92, 6.33, 9.66], [2.31, 9.25, 9.99], [1.2, 7.59, 10.59], [3.86, 0.02, 10.91], [2.83, 6.81, 11.49], [0.19, 8.85, 11.9], [0.18, 6.33, 12.21], [2.89, 9.42, 12.7], [3.86, 7.57, 13.23], [1.18, 10.1, 13.56], [2.14, 6.89, 14.09], [4.84, 8.84, 14.64], [4.83, 6.31, 14.8], [2.17, 9.4, 15.33], [1.16, 7.58, 15.85], [3.87, 10.11, 16.19], [2.86, 6.87, 16.71], [0.2, 8.84, 17.24], [0.19, 6.31, 17.4], [2.9, 9.42, 17.95], [3.86, 7.57, 18.48], [1.18, 10.1, 18.81], [2.14, 6.89, 19.34], [4.84, 8.84, 19.88], [4.83, 6.31, 20.05], [2.17, 9.4, 20.58], [1.16, 7.58, 21.1], [3.87, 10.11, 21.43], [2.86, 6.87, 21.96], [0.2, 8.85, 22.44], [0.18, 6.32, 22.72], [2.88, 9.39, 23.2], [3.85, 7.59, 23.75], [1.2, 10.13, 24.06], [2.23, 6.79, 24.62], [4.95, 8.81, 25.03], [4.92, 6.27, 25.61], [2.31, 9.24, 25.88], [1.25, 7.6, 26.41], [3.88, 10.11, 26.68], [2.55, 6.45, 27.35], [9.94, 8.53, 27.55], [5.01, 1.25, 7.06], [7.59, 3.94, 7.23], [8.86, 2.53, 8.02], [6.26, 5.11, 8.17], [7.33, 1.61, 8.87], [10.0, 3.79, 9.14], [9.96, 1.27, 9.66], [7.35, 4.19, 9.99], [6.24, 2.53, 10.59], [8.9, 5.08, 10.91], [7.87, 1.75, 11.49], [5.23, 3.79, 11.9], [5.22, 1.27, 12.21], [7.93, 4.36, 12.7], [8.9, 2.51, 13.23], [6.21, 5.04, 13.56], [7.18, 1.83, 14.09], [9.88, 3.78, 14.64], [9.87, 1.25, 14.8], [7.21, 4.34, 15.33], [6.2, 2.52, 15.85], [8.91, 5.05, 16.19], [7.9, 1.8, 16.71], [5.24, 3.78, 17.24], [5.23, 1.25, 17.4], [7.93, 4.36, 17.95], [8.9, 2.51, 18.48], [6.22, 5.04, 18.81], [7.18, 1.83, 19.34], [9.88, 3.78, 19.88], [9.87, 1.25, 20.05], [7.21, 4.34, 20.58], [6.2, 2.52, 21.1], [8.91, 5.05, 21.43], [7.9, 1.8, 21.96], [5.24, 3.79, 22.45], [5.21, 1.25, 22.72], [7.91, 4.32, 23.17], [8.89, 2.54, 23.76], [6.23, 5.03, 24.07], [7.28, 1.7, 24.62], [9.99, 3.76, 25.01], [9.95, 1.23, 25.57], [7.36, 4.09, 25.76], [6.27, 2.54, 26.42], [8.82, 5.11, 26.59], [7.49, 1.32, 27.37], [5.14, 3.71, 27.61], [5.01, 6.31, 7.06], [7.59, 9.0, 7.23], [8.86, 7.59, 8.02], [6.26, 0.05, 8.17], [7.33, 6.67, 8.87], [10.0, 8.85, 9.14], [9.96, 6.33, 9.66], [7.35, 9.25, 9.99], [6.24, 7.59, 10.59], [8.9, 0.02, 10.91], [7.87, 6.81, 11.49], [5.23, 8.85, 11.9], [5.22, 6.33, 12.21], [7.93, 9.42, 12.7], [8.9, 7.57, 13.23], [6.21, 10.1, 13.56], [7.18, 6.89, 14.09], [9.88, 8.84, 14.64], [9.87, 6.31, 14.8], [7.21, 9.4, 15.33], [6.2, 7.58, 15.85], [8.91, 10.11, 16.19], [7.9, 6.87, 16.71], [5.24, 8.84, 17.24], [5.23, 6.31, 17.4], [7.93, 9.42, 17.95], [8.9, 7.57, 18.48], [6.22, 10.1, 18.81], [7.18, 6.89, 19.34], [9.88, 8.84, 19.88], [9.87, 6.31, 20.05], [7.21, 9.4, 20.58], [6.2, 7.58, 21.1], [8.91, 10.11, 21.43], [7.9, 6.87, 21.96], [5.23, 8.85, 22.44], [5.21, 6.31, 22.75], [7.91, 9.36, 23.17], [8.91, 7.6, 23.76], [6.25, 10.1, 24.05], [7.3, 6.73, 24.67], [10.0, 8.86, 25.0], [9.96, 6.31, 25.45], [7.4, 9.18, 25.79], [6.27, 7.64, 26.45], [8.9, 10.08, 26.74], [7.56, 6.45, 27.41], [5.12, 8.85, 27.63], [6.41, 9.51, 43.34], [9.56, 9.53, 42.66], [2.37, 1.09, 42.52], [7.66, 1.09, 41.89], [1.46, 9.52, 40.73], [6.74, 9.52, 40.13], [3.46, 1.09, 40.36], [9.7, 1.09, 39.91], [1.55, 9.53, 37.96], [7.79, 9.51, 37.61], [4.44, 1.11, 37.64], [9.78, 1.09, 37.18], [3.57, 9.53, 35.86], [8.85, 9.51, 35.4], [1.64, 1.11, 35.23], [5.27, 1.12, 34.77], [3.25, 9.57, 32.94], [0.16, 1.11, 32.46], [7.05, 9.54, 32.48], [5.09, 1.1, 32.05], [1.36, 9.65, 30.88], [0.27, 1.1, 29.03], [6.18, 9.53, 30.31], [3.29, 1.08, 30.08], [6.41, 6.14, 43.34], [9.56, 6.15, 42.66], [2.37, 7.84, 42.52], [7.66, 7.83, 41.89], [1.46, 6.15, 40.73], [6.74, 6.15, 40.13], [3.46, 7.84, 40.36], [9.7, 7.84, 39.91], [1.55, 6.16, 37.96], [7.79, 6.13, 37.61], [4.44, 7.85, 37.64], [9.78, 7.83, 37.18], [3.57, 6.16, 35.86], [8.85, 6.14, 35.4], [1.64, 7.85, 35.23], [5.27, 7.87, 34.77], [3.23, 6.18, 32.89], [0.19, 7.87, 32.46], [6.97, 6.17, 32.43], [5.03, 7.9, 32.03], [1.45, 6.22, 30.89], [9.63, 7.92, 30.13], [6.04, 6.17, 30.29], [3.15, 7.91, 30.03], [6.41, 2.77, 43.34], [9.56, 2.78, 42.66], [2.37, 4.46, 42.52], [7.66, 4.46, 41.89], [1.46, 2.78, 40.73], [6.74, 2.77, 40.13], [3.46, 4.47, 40.36], [9.7, 4.47, 39.91], [1.55, 2.79, 37.96], [7.79, 2.76, 37.61], [4.44, 4.48, 37.64], [9.78, 4.46, 37.18], [3.57, 2.78, 35.86], [8.85, 2.77, 35.4], [1.64, 4.48, 35.23], [5.27, 4.49, 34.77], [3.24, 2.78, 32.87], [0.23, 4.48, 32.46], [7.03, 2.82, 32.46], [5.01, 4.47, 32.0], [1.35, 2.64, 30.9], [9.68, 4.41, 30.14], [6.14, 2.82, 30.3], [3.12, 4.46, 29.94]], "largest_force_eV_per_A": 0.063}, "notes_on_the_results": {"warnings": ["HfZrO₄'s bare levels, and so the dipole, are those of its partly filled plane, and may be far from a real surface's. So may the line-up, where the crystals hardly bond.", "The joined cell has rearranged, moving an atom of Se in NbSe₃ by 1.5 Å, and another search could end elsewhere.", "Alone, the slab of NbSe₃ has rearranged, moving an atom of Se by 1.5 Å, much as in the joined cell. Its bare levels are that slab's, and the work is measured against it."]}, "run_times": ["structure search with the learned potential PET-MAD and D3 (264 atoms): 1,588 s on 16 vCPUs (AMD EPYC).", "r²SCAN+rVV10 potentials and edges of a bulk crystal in our DFT code (12 atoms): 9 s on 16 vCPUs (AMD EPYC).", "HSE06 band edges of a bulk crystal in our DFT code (12 atoms): 15 s on 16 vCPUs (Intel Xeon).", "r²SCAN+rVV10 relaxation of a slab in our DFT code, 7 runs (72 to 264 atoms): 78 to 2,317 s each on 16 vCPUs (AMD EPYC, Intel Xeon).", "r²SCAN+rVV10 single point of a slab in our DFT code, 3 runs (264 atoms): 534 to 647 s each on 60 vCPUs (AMD EPYC, Intel Xeon).", "r²SCAN+rVV10 single point of a slab in our DFT code, 4 runs (72 to 192 atoms): 90 to 647 s each on 16 vCPUs (AMD EPYC)."]}